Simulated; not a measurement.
{"property": "how strain changes a point defect's energies", "host": "α-quartz", "formula": "SiO2", "defect": "C on a site of O paired with an interstitial F", "symbol": "C_O–F_i", "method": "Plane-wave PAW DFT, in a supercell of 144 sites with one k-point away from Γ, Gaussian smearing of 0.01 eV and no symmetry, at 0 K and without vibrations, dispersion or spin–orbit coupling. Each charge starts from its own lowest site, structure and spin, which a search of many sites, rebonded shapes and random moves had found in r²SCAN and HSE06, without strain and with an older build. HSE06 relaxed the atoms to 0.005 eV/Å without strain, and to 0.01 at each strain of the series. DD-r²SCAN and r²SCAN each moved the atoms again, without strain. Each method has its own lattice and elastic constants, and its cutoff's middle is 510 eV in HSE06, 570 eV in DD-r²SCAN and 570 eV in r²SCAN. DD-r²SCAN is a dielectric-dependent global hybrid on r²SCAN, whose 41.7% of exact exchange is the inverse of r²SCAN's optical permittivity. G₀W₀ gives only the slope of the host's gap, on r²SCAN's orbitals and lattice and among 4×4×2 k-points, and warned that its gap or screening isn't converged. Each relaxed cell was searched for lower electronic states, with an open shell's net spin held. A strained one starts from the unstrained structure and magnetic order, so another form may come lower under strain. Dipoles come from the stress less the perfect supercell's, averaged over the defect's own symmetry. Charged formation energies have Kumagai and Oba's correction, with r²SCAN's static permittivity and its slope in the strain. Their dipoles take the band edge's own slope, in place of the program's estimated offset.", "known_error": "Against measurements, and as a share of their mean size, HSE06 missed the volumes of 12 dopants in Si, Ge, GaAs and diamond by 20% on average, the pressure shifts of 16 levels in Si, Ge, GaAs and InP by 19%, and the traceless dipoles of 6 defects in Si and diamond by 26%, with every clear sign right. Most of those levels' shifts are largely the band's own. No other host was checked, and so no oxide or nitride.", "definitions": "Strain and stress are positive in tension. The conventional cell's a lies along x and its b in the plane of x and y, and tensors are listed as xx, yy, zz, yz, xz and xy. The elastic dipole is minus the formation energy's slope in the strain, with the atoms' chemical potentials fixed. The relaxation volume is that energy's slope in the pressure, where 1 Å³ is 6.24 meV/GPa. It's the crystal's change of volume at a fixed number of sites. An atom's listed neighbours are only its nearest, and may leave out bonds that are over about a tenth longer. A charged defect's values depend on where its electrons go, and have the Fermi level tied to the valence band's top unless they name the conduction band. Where a strain splits either edge, dipoles and slopes take its mean, while the series takes the highest valence state and the lowest conduction one. Under biaxial strain the crystal is a film on the named plane with a free face, and under uniaxial stress a bar along the named direction with free sides, both by linear elasticity. Slopes are for the printed orientation under each equivalent plane or direction. The series takes at each sign the one that lowers the energy most, as if the defect could turn. Each charge is oriented and turned by itself, so the difference of two charges' printed slopes needn't be a level's. The values hold only for the printed form and its copies under the host's symmetry. Any form on an unlike site or along an unlike bond wasn't strained, though it can lie close in energy and have slopes of the other sign.", "notes": ["In this host relaxation volumes, and the slopes that follow from them, can depend on the supercell's size. In r²SCAN a larger supercell changed 5 of 14 tested states' relaxation volumes in this host by 12 to 26%.", "A charged state's volume from the pressure series' energies is rough in this host. A level that involves a strongly relaxed state can depend on the cell. ", "By the search it can also take the charge -3 and +3, at which it wasn't strained.", "All the methods share a supercell and k-point that needn't have the host's symmetry. Where an unpaired electron has nearly equal orbitals to choose from, that can pick one or turn the dipole."], "host_crystal": {"space_group": "P3_221", "a_b_c_Å": {"HSE06": [4.982, 4.982, 5.467], "DD-r²SCAN": [4.904, 4.904, 5.392], "r²SCAN": [4.919, 4.919, 5.416]}, "volume_per_atom_Å3": {"HSE06": 13.06, "DD-r²SCAN": 12.48, "r²SCAN": 12.61}, "bulk_modulus_GPa": {"HSE06": 32, "DD-r²SCAN": 36, "r²SCAN": 38}, "elastic_constants_in_HSE06_GPa": {"C11": 87, "C12": -3, "C13": 7, "C14": 20, "C24": -20, "C33": 94, "C44": 55, "C56": 20, "C66": 45}, "band_gap_eV": {"HSE06": 7.7, "DD-r²SCAN": 10.63, "r²SCAN": 6.61}, "gap_under_pressure_meV_per_GPa": {"HSE06": 105.0, "DD-r²SCAN": 129.0, "r²SCAN": 93.1, "G₀W₀": 77.2}, "dipole_to_add_per_unit_charge_for_the_conduction_band_in_HSE06_eV": [3.5, 3.5, 3.0, 0.0, 0.0, 0.0]}, "states": [{"charge": 1, "net_spin_μB": 0, "structure_in_HSE06": {"point_group_within_0.1_Å": "1", "in_words": "One F lies between the sites, with 1 C at 1.26 Å. One C has 1 F at 1.26 Å, and lies 0.16 Å from a site of O, which in the perfect crystal has 2 neighbours at a mean 1.61 Å. The host's other largest moves are Si by 0.31 Å.", "nearest_atoms_Å": ["F -0.60 -0.14 -0.15", "C 0.60 0.14 0.15", "Si 0.59 1.64 1.37"]}, "Bader_charges_and_volumes_in_HSE06": "F -0.64 e and 12.6 Å³; C -0.15 e and 13.2 Å³; the perfect host's O -1.68 e and 18.2 Å³; the perfect host's Si +3.35 e and 2.7 Å³", "elastic_dipole_eV": {"HSE06": [2.6, 2.2, 3.0, 2.0, 0.6, -1.1], "DD-r²SCAN": [2.7, 2.3, 3.2, 2.3, 0.8, -1.4], "r²SCAN": [3.0, 2.4, 3.7, 2.3, 1.1, -1.1]}, "relaxation_volume_Å3": {"HSE06": 12.8, "DD-r²SCAN": 12.1, "r²SCAN": 12.4}, "relaxation_volume_with_the_Fermi_level_at_the_conduction_band_Å3": {"HSE06": 29.7, "DD-r²SCAN": 32.7, "r²SCAN": 27.3}, "slopes_of_the_formation_energy": {"meV_per_%_of_biaxial_strain": {"(0 0 1)": {"HSE06": -43, "DD-r²SCAN": -45, "r²SCAN": -45}}, "meV_per_%_of_strain_under_uniaxial_stress": {"[1 0 0]": {"HSE06": -15, "DD-r²SCAN": -12, "r²SCAN": -14}, "[1 1 0]": {"HSE06": -12, "DD-r²SCAN": -6, "r²SCAN": -7}, "[0 1 0]": {"HSE06": -35, "DD-r²SCAN": -39, "r²SCAN": -36}}}}, {"charge": 0, "net_spin_μB": 1, "structure_in_HSE06": {"point_group_within_0.04_Å": "1", "in_words": "One F lies between the sites, with 1 C at 1.35 Å. One C has 1 F at 1.35 Å and 2 Si at 1.83 Å, and lies on a site of O, which in the perfect crystal has 2 neighbours at a mean 1.61 Å. The largest moments, in μB, are 0.62 on C and 0.13 on F.", "nearest_atoms_Å": ["F -0.63 -0.12 -0.20", "C 0.63 0.12 0.20", "Si 0.59 1.51 1.39", "Si 1.81 -1.04 -0.59"]}, "Bader_charges_and_volumes_in_HSE06": "F -0.68 e and 12.9 Å³; C -0.84 e and 16.2 Å³", "elastic_dipole_eV": {"HSE06": [4.3, 3.5, 2.8, 2.1, -0.5, -2.5], "DD-r²SCAN": [5.0, 4.1, 3.2, 2.5, -0.4, -2.7], "r²SCAN": [5.2, 4.3, 3.4, 2.5, -0.2, -2.4]}, "relaxation_volume_Å3": {"HSE06": 18.1, "DD-r²SCAN": 18.5, "r²SCAN": 18.5}, "slopes_of_the_formation_energy": {"meV_per_%_of_biaxial_strain": {"(0 0 1)": {"HSE06": -75, "DD-r²SCAN": -85, "r²SCAN": -87}}, "meV_per_%_of_strain_under_uniaxial_stress": {"[1 0 0]": {"HSE06": -32, "DD-r²SCAN": -31, "r²SCAN": -33}, "[1 1 0]": {"HSE06": -16, "DD-r²SCAN": -14, "r²SCAN": -14}, "[0 1 0]": {"HSE06": -59, "DD-r²SCAN": -64, "r²SCAN": -62}}}}, {"charge": -1, "net_spin_μB": 0, "structure_in_HSE06": {"point_group_within_0.1_Å": "1", "in_words": "One F lies between the sites, with 1 C at 1.44 Å. One C has 1 F at 1.44 Å and 2 Si at 1.74 to 1.75 Å, and lies on a site of O, which in the perfect crystal has 2 neighbours at a mean 1.61 Å. The host's other largest moves are O by 0.33 Å.", "nearest_atoms_Å": ["F -0.67 -0.11 -0.25", "C 0.67 0.11 0.25", "Si 0.60 1.35 1.47", "Si 1.79 -1.05 -0.41", "O -2.71 -0.30 -1.62"]}, "Bader_charges_and_volumes_in_HSE06": "F -0.70 e and 12.9 Å³; C -1.54 e and 19.4 Å³", "elastic_dipole_eV": {"HSE06": [5.5, 3.8, 2.1, 2.2, -1.7, -3.0], "DD-r²SCAN": [6.4, 4.5, 2.1, 2.4, -1.9, -2.8], "r²SCAN": [6.8, 4.6, 2.1, 2.4, -1.7, -2.5]}, "relaxation_volume_Å3": {"HSE06": 19.7, "DD-r²SCAN": 19.9, "r²SCAN": 19.8}, "relaxation_volume_with_the_Fermi_level_at_the_conduction_band_Å3": {"HSE06": 2.8, "DD-r²SCAN": -0.8, "r²SCAN": 4.9}, "slopes_of_the_formation_energy": {"meV_per_%_of_biaxial_strain": {"(0 0 1)": {"HSE06": -90, "DD-r²SCAN": -105, "r²SCAN": -109}}, "meV_per_%_of_strain_under_uniaxial_stress": {"[1 0 0]": {"HSE06": -44, "DD-r²SCAN": -46, "r²SCAN": -49}, "[1 1 0]": {"HSE06": -21, "DD-r²SCAN": -23, "r²SCAN": -24}, "[0 1 0]": {"HSE06": -65, "DD-r²SCAN": -66, "r²SCAN": -63}}}}], "levels": [{"transition": "(+1/0)", "above_the_valence_band_eV": {"HSE06": 2.34, "DD-r²SCAN": 3.89, "r²SCAN": 1.49}, "growth_of_its_distance_from_the_valence_band_meV_per_GPa": {"HSE06": 33, "DD-r²SCAN": 40, "r²SCAN": 38}, "growth_of_its_distance_from_the_conduction_band_meV_per_GPa": {"HSE06": 72, "DD-r²SCAN": 89, "r²SCAN": 56}}, {"transition": "(0/-1)", "above_the_valence_band_eV": {"HSE06": 5.57, "DD-r²SCAN": 7.49, "r²SCAN": 4.73}, "growth_of_its_distance_from_the_valence_band_meV_per_GPa": {"HSE06": 10, "DD-r²SCAN": 9, "r²SCAN": 8}, "growth_of_its_distance_from_the_conduction_band_meV_per_GPa": {"HSE06": 95, "DD-r²SCAN": 120, "r²SCAN": 85}}], "agreement_of_the_methods": "Each of the defect's volumes and slopes has 3 methods. Of the 21 that aren't close to zero, they differ on the sign of 1 (the volume of the charge -1 at the conduction band), and their range is a median 14% of the largest size. They agree on the order of the charges' volumes.", "series_in_HSE06": {"hydrostatic_pressure": {"volume_change_%": [-1.5, 0.0, 1.5], "pressure_GPa": [0.52, 0.0, -0.45], "band_gap_eV": [7.754, 7.702, 7.649], "charge_+1": {"change_in_formation_energy_meV": [40, 0, -33], "the_same_at_the_conduction_band_meV": [91, 0, -86], "mean_distance_from_F_to_its_1_nearest_C_Å": [1.264, 1.264, 1.264], "mean_distance_from_C_to_its_1_nearest_F_Å": [1.264, 1.264, 1.264]}, "charge_0": {"change_in_formation_energy_meV": [58, 0, -52], "mean_distance_from_F_to_its_1_nearest_C_Å": [1.351, 1.352, 1.353], "mean_distance_from_C_to_its_1_nearest_F_Å": [1.351, 1.352, 1.353]}, "charge_-1": {"change_in_formation_energy_meV": [60, 0, -59], "mean_distance_from_F_to_its_1_nearest_C_Å": [1.433, 1.435, 1.437], "mean_distance_from_C_to_its_1_nearest_F_Å": [1.433, 1.435, 1.437]}, "(+1/0)_above_the_valence_band_eV": [2.359, 2.341, 2.322], "(0/-1)_above_the_valence_band_eV": [5.578, 5.575, 5.569]}, "biaxial_strain_on_(0 0 1)": {"strain_%": [-2.0, -1.0, 0.0, 1.0, 2.0], "stress_GPa": [-1.82, -0.88, 0.0, 0.78, 1.53], "volume_change_per_unit_strain": 1.85, "band_gap_eV": [7.834, 7.768, 7.702, 7.633, 7.55], "rise_of_the_valence_top_beyond_its_mean_slope_meV": [-1, -1, 0, 4, 21], "charge_+1": {"change_in_formation_energy_meV": [91, 44, 0, -38, -58], "the_same_at_the_conduction_band_meV": [222, 110, 0, -107, -211], "mean_distance_from_F_to_its_1_nearest_C_Å": [1.264, 1.264, 1.264, 1.264, 1.265], "mean_distance_from_C_to_its_1_nearest_F_Å": [1.264, 1.264, 1.264, 1.264, 1.265]}, "charge_0": {"change_in_formation_energy_meV": [167, 80, 0, -72, -135], "mean_distance_from_F_to_its_1_nearest_C_Å": [1.35, 1.351, 1.352, 1.352, 1.353], "mean_distance_from_C_to_its_1_nearest_F_Å": [1.35, 1.351, 1.352, 1.352, 1.353]}, "charge_-1": {"change_in_formation_energy_meV": [198, 94, 0, -88, -176], "mean_distance_from_F_to_its_1_nearest_C_Å": [1.432, 1.433, 1.435, 1.437, 1.438], "mean_distance_from_C_to_its_1_nearest_F_Å": [1.432, 1.433, 1.435, 1.437, 1.438]}, "(+1/0)_above_the_valence_band_eV": [2.418, 2.377, 2.341, 2.307, 2.265], "(0/-1)_above_the_valence_band_eV": [5.606, 5.59, 5.575, 5.559, 5.533]}, "uniaxial_stress_along_[1 0 0]_unless_another_is_named": {"strain_%": [-1.0, 0.0, 1.0], "stress_GPa": [-0.8, 0.0, 0.8], "volume_change_per_unit_strain": 0.89, "band_gap_eV": [7.733, 7.702, 7.657], "rise_of_the_valence_top_beyond_its_mean_slope_meV": [0, 0, 13], "charge_+1": {"direction": ["[1 1 0]", null, "[0 1 0]"], "change_in_formation_energy_meV": [11, 0, -23], "the_same_at_the_conduction_band_meV": [42, 0, -68], "mean_distance_from_F_to_its_1_nearest_C_Å": [1.264, 1.264, 1.264], "mean_distance_from_C_to_its_1_nearest_F_Å": [1.264, 1.264, 1.264]}, "charge_0": {"direction": ["[1 1 0]", null, "[0 1 0]"], "change_in_formation_energy_meV": [18, 0, -58], "mean_distance_from_F_to_its_1_nearest_C_Å": [1.352, 1.352, 1.353], "mean_distance_from_C_to_its_1_nearest_F_Å": [1.352, 1.352, 1.353]}, "charge_-1": {"direction": ["[1 1 0]", null, "[0 1 0]"], "change_in_formation_energy_meV": [24, 0, -76], "mean_distance_from_F_to_its_1_nearest_C_Å": [1.435, 1.435, 1.437], "mean_distance_from_C_to_its_1_nearest_F_Å": [1.435, 1.435, 1.437]}, "(+1/0)_above_the_valence_band_eV": [2.348, 2.341, 2.306], "(0/-1)_above_the_valence_band_eV": [5.581, 5.575, 5.557]}}, "run_times": ["HSE06 relaxation and search for lower states of the perfect supercell, in the DFT code (144 atoms): 24 s on one H200.", "HSE06 relaxation and search for lower states, in the DFT code, 3 runs (145 atoms): 25 to 37 s each on one H100.", "HSE06 relaxations and searches for lower states under strain of the perfect supercell, in the DFT code, 2 runs (144 atoms): 36 to 37 s each on one H100.", "HSE06 relaxations and searches for lower states under strain of the perfect supercell, in the DFT code, 2 runs (144 atoms): 38 to 68 s each on one H200.", "HSE06 relaxations and searches for lower states under strain, in the DFT code, 3 runs (145 atoms): 137 to 149 s each on one H100.", "DD-r²SCAN relaxation and search for lower states of the perfect supercell, in the DFT code (144 atoms): 47 s on one H200.", "DD-r²SCAN relaxation and search for lower states, in the DFT code, 3 runs (145 atoms): 41 to 47 s each on one H100.", "r²SCAN relaxation and search for lower states of the perfect supercell, in the DFT code (144 atoms): 97 s on 8 vCPUs (AMD EPYC).", "r²SCAN relaxation and search for lower states, in the DFT code, 3 runs (145 atoms): 128 to 411 s each on 8 vCPUs (AMD EPYC, Intel Xeon)."]}